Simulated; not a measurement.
{"formula": "Fr2NaAu2", "space_group": "C2/c", "property": "relaxed structure and formation energy", "method": {"name": "r²SCAN", "program": "our DFT code", "known_error": "On alloys and other crystals with few anions or none in our tests, it missed measured formation enthalpies by 0.05 eV per atom and volumes by 1.5% on average."}, "notes": ["A learned potential took the relaxation's first steps, and DFT finished it. No distortion of lower symmetry was looked for, except any that an order of spins or orbitals brings, so the crystal may be unstable against one.", "The values with spin–orbit coupling rest on a further run, with no atom moved. All the others leave it out. In our tests on six compounds, our DFT code and VASP differed by 0.01 eV per atom on average in the coupling's effect on the formation energy.", "The hull is built from a list of measured and predicted phases of these elements, in the same method. Most of those were relaxed by a learned potential and then loosely by DFT, which in a few left the potential's cell as it was.", "The states at the Fermi level are averaged over about 0.1 eV.", "Our list of phases has no other structure of this formula, so none was compared.", "Nearly all the compounds of Fr from which the hull is built are copies of like elements' compounds, so a missing competing phase is likelier than usual.", "Francium has no stable isotope, so this crystal is radioactive."], "values": {"formation_energy_eV_per_atom": -0.25, "energy_above_hull_meV_per_atom": 35, "band_gap_eV": 0.0, "states_at_fermi_level_per_eV_per_atom": 0.38, "unenhanced_sommerfeld_coefficient_mJ_per_K2_per_mol_of_atoms": 0.89, "density_g_per_cm3": 7.25, "volume_Å3_per_atom": 39.53, "magnetic_order": "none", "formation_energy_with_spin_orbit_eV_per_atom": -0.228, "band_gap_with_spin_orbit_eV": 0.0, "states_at_fermi_level_with_spin_orbit_per_eV_per_atom": 0.4, "dimensions_of_bonding": 3, "is_polar": false, "nearest_neighbours_Å": {"Au–Au": 2.92, "Na–Au": 3.1, "Fr–Au": 3.61}, "neighbours": {"Fr": "6 Au at 3.61 to 3.99 Å, 3 Na (1 at 3.85, 1 at 4.15 and 1 at 4.39 Å) and 3 Fr (1 at 4.18, 1 at 4.41 and 1 at 4.51 Å)", "Na": "4 Au (2 at 3.10 and 2 at 3.13 Å) and 4 Fr (2 at 3.85 and 2 at 4.15 Å)", "Au": "1 Au at 2.92 Å, 2 Na at 3.10 and 3.13 Å and 6 Fr at 3.61 to 3.99 Å"}, "lowest_mixture_of_other_formulas": [{"formula": "Fr5Au3", "space_group": "P4/ncc", "share_of_atoms": 0.533, "formation_energy_eV_per_atom": -0.252, "structure_is_by_analogy": true}, {"formula": "Na3Au2", "space_group": "C2/c", "share_of_atoms": 0.333, "formation_energy_eV_per_atom": -0.326, "structure_is_by_analogy": true}, {"formula": "FrAu", "space_group": "Cmcm", "share_of_atoms": 0.133, "formation_energy_eV_per_atom": -0.313, "structure_is_by_analogy": true}], "energy_above_that_mixture_meV_per_atom": 35}, "structure": {"cell": {"a": 12.515, "b": 7.376, "c": 8.735, "beta": 101.31}, "sites": [["Fr", "8f", 0.1456, 0.1363, 0.1335], ["Na", "4e", 0, 0.5589, 0.25], ["Au", "8f", 0.1489, 0.3422, 0.5134]], "relaxed_in": "r²SCAN", "before_relaxation": {"source": "a guess, made by putting other elements into another crystal's structure, with its cell estimated from like compounds, by learned potentials and a fit to DFT's volumes", "space_group": "C2/c", "cell": {"a": 12.487, "b": 7.177, "c": 8.916, "beta": 102.21}, "sites": [["Fr", "8f", 0.1453, 0.1418, 0.1344], ["Na", "4e", 0, 0.5672, 0.25], ["Au", "8f", 0.1504, 0.3416, 0.5108]]}}, "notes_on_the_results": {"notes": ["The formation energy is relative to bcc Fr (a calculated form, as the solid has never been made), bcc Na and fcc Au.", "The relaxed crystal is itself among the listed phases, one built by analogy with a form of Cs₂NaAu₂.", "No lower state came from starting with parallel spins."]}, "run_times": {"relaxation_and_ground_state": ["The learned potential PET-MAD, first guess at the structure, which DFT may not use (10 atoms): 9 s on 4 vCPUs (Intel Xeon).", "Our DFT code, r²SCAN single point, 2 runs (10 atoms): 55 s (24 k-points, spin-polarised) and 62 s (84 k-points, light settings) on 4 vCPUs (Intel Xeon).", "Our DFT code, r²SCAN single point, 2 runs (10 atoms, 84 k-points, spin-polarised, light settings): 27 to 35 s each on 16 vCPUs (Intel Xeon).", "Our DFT code, r²SCAN relaxation, 2 runs (10 atoms): 92 s (245 k-points, 4 steps) and 2.3 min (108 k-points, 9 steps) on 16 vCPUs (Intel Xeon).", "Our DFT code, r²SCAN single point with band energies (10 atoms, 128 k-points, bands at 182 k-points): 58 s on 16 vCPUs (Intel Xeon).", "Our DFT code, r²SCAN single point with density of states (10 atoms, 48 k-points, 384-point k-mesh for the density of states): 18 s on 16 vCPUs (Intel Xeon).", "Our DFT code, r²SCAN+SOC single point with density of states (10 atoms, 48 k-points, 384-point k-mesh for the density of states): 5.8 min on 16 vCPUs (Intel Xeon).", "Together these used 3.3 vCPU-hours."]}}